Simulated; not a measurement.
{"series": "Pairs of La on a site of Hf with a defect on a site of Zr in polar Hf0.5Zr0.5O2 with its cations ordered, at the charge -2", "what_changes": "the partner", "about": "These values are gathered from the members' own records, and the series may have further members that aren't given here. A pair of members is compared in the methods that have both. The methods disagree on it if two put it in opposite orders, each by more than any stated margin, and it's otherwise too close to tell if one is within that margin. Signs are counted likewise. A percentage is null where the mean size is within the margin. Agreement between methods doesn't show that they're right.", "quantities": [{"quantity": "the relaxation volume with the Fermi level tied to the valence band's edge, in Å³", "methods_and_checks": ["Plane-wave PAW DFT, from supercells' stresses, with each method on its own lattice. Against measurements, and as a share of their mean size, HSE06 missed the volumes of 12 dopants in Si, Ge, GaAs and diamond by 20% on average, the pressure shifts of 16 levels in Si, Ge, GaAs and InP by 19%, and the traceless dipoles of 6 defects in Si and diamond by 26%, with every clear sign right. Most of those levels' shifts are largely the band's own. No other host was checked, and so no oxide or nitride."], "members": [{"member": "La on a site of Zr", "note": "In the search this pair lay above its separated parts at every Fermi level, so it isn't bound, and would last only while they can't move.", "HSE06": 29.2, "DD-r²SCAN": 29.5, "r²SCAN": 29.6}, {"member": "Y on a site of Zr", "note": "In the search this pair lay above its separated parts at every Fermi level, so it isn't bound, and would last only while they can't move.", "HSE06": 21.9, "DD-r²SCAN": 22.2, "r²SCAN": 22.2}], "agreement": {"margin": 0.7, "all methods": {"on_each_member's_sign": {"agree": 2, "disagree": 0}, "on_each_pair's_order": {"agree": 1, "disagree": 0}}, "DD-r²SCAN against HSE06": {"on_each_member's_sign": {"agree": 2, "disagree": 0}, "on_each_pair's_order": {"agree": 1, "disagree": 0}, "mean_difference": 0.3, "mean_absolute_difference_as_percent_of_the_mean_size": 1.2, "mean_absolute_difference_in_changes_between_members_as_percent_of_their_mean_size": 0.0}, "r²SCAN against HSE06": {"on_each_member's_sign": {"agree": 2, "disagree": 0}, "on_each_pair's_order": {"agree": 1, "disagree": 0}, "mean_difference": 0.35, "mean_absolute_difference_as_percent_of_the_mean_size": 1.4, "mean_absolute_difference_in_changes_between_members_as_percent_of_their_mean_size": 1.4}}}]}